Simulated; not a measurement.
{"formula": "Fr2YAgF6", "space_group": "Fm-3m", "property": "effective masses", "method": {"name": "r²SCAN without spin–orbit coupling or phonons, as the bare bands' conductivity masses, averaged over each edge's carriers at 300 K", "program": "The DFT code and BoltzTraP2 26.3.1"}, "notes": ["The distance to the next band is the least at one k-point, among the states within 0.1 eV of the edge.", "Spin–orbit coupling on its heavy atoms can change the masses markedly.", "Spin–orbit coupling splits a degenerate valence top, and in our tests on nine cubic crystals made the holes' density-of-states mass 1.8 times lighter.", "The remaining notes are on the crystal's structure and ground state.", "Nearly all the compounds of Fr from which the hull is built are copies of like elements' compounds, so a missing competing phase is likelier than usual.", "r²SCAN puts Cu's and Ag's filled d levels too high, so such a compound's gap is typically 1 to 2 eV too narrow, and can close."], "caution": "Some of these results are doubtful; see the notes after them.", "values": {"electron_mass_mₑ": 0.48, "electron_density_of_states_mass_mₑ": 0.47, "effective_density_of_conduction_states_at_300_K_per_cm3": 8.1e+18, "conduction_bottom_at": "Γ", "distance_to_the_next_conduction_band_eV": 2.65, "hole_mass_mₑ": 4.5, "hole_density_of_states_mass_mₑ": 22, "effective_density_of_valence_states_at_300_K_per_cm3": 2.5e+21, "valence_top_at": "L", "distance_to_the_next_valence_band_eV": 0.0}, "structure": {"cell": {"a": 9.294}, "sites": [["Fr", "8c", 0.25, 0.25, 0.25], ["Ag", "4a", 0, 0, 0], ["Y", "4b", 0.5, 0.5, 0.5], ["F", "24e", 0.2662, 0, 0]], "relaxed_in": "r²SCAN", "starting_structure": "a guess, made by putting other elements into another crystal's structure, with its cell estimated from like compounds, by learned potentials and a fit to DFT's volumes"}, "ground_state": {"method": "r²SCAN", "program": "dft", "energy_above_hull_meV_per_atom": 0, "magnetic_order": "none"}, "notes_on_the_results": {"notes": ["Two bands meet at the valence top, to within 5 meV."], "on_the_method": {"known_error": "We have no test on bands as narrow as its holes', whose masses depend strongly on the functional, and whose real carriers often hop as small polarons, while in our tests the electrons' masses of 12 semiconductors were 8% off HSE06's."}}, "run_times": {"this_property": ["r²SCAN single point with band energies, 3 runs (10 atoms, 4×4×4 k-mesh): from 8 s (bands at 1 k-point) to 31 s (bands at 83 k-points) on 4 vCPUs (Intel Xeon), summing to 52 s.", "r²SCAN single point with band energies, 3 runs (10 atoms, 4×4×4 k-mesh): from 12 s (bands at 123 k-points) to 20 s (bands at 320 k-points) on 16 vCPUs (Intel Xeon), summing to 45 s.", "BoltzTraP2, band interpolation and Boltzmann transport (10 atoms, 3 bands, 186 irreducible k-points): 6 s on 4 vCPUs (AMD EPYC).", "Together these used 16 vCPU-minutes."]}}